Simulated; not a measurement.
{"reaction": "Ti(CH3)Cl3 + SiF2 → Ti(SiF2CH3)Cl3", "what": "Insertion in the gas: SiF2 inserts into the Ti–CH3 bond.", "about": "One reaction of two uncharged molecules in the gas. The first is a precursor for atomic layer or chemical vapour deposition, a fragment of one or the product of its earlier exchanges, and the other a co-reactant, etchant, by-product or radical that it may meet. Such reactions run where doses overlap, and are only analogues of those on a surface. The reaction was listed by rule, so the same pair may react faster in another way, and its molecules may never have been made. Each is taken as a monomer, though some, such as BH3 and many of Al's, dimerise. Formulas show which atoms are joined, and no multiple bonds.", "method": {"program": "PySCF 2.15.1, in Gaussian basis sets with density fitting. Elements beyond Kr have scalar-relativistic core potentials, and lighter ones no relativity.", "search": "The learned potential OrbMol-v2 searched each molecule's shapes, conformers and spins. It sought the path from random guesses with the bonds half made, and by drawing the free molecules together, and followed each saddle down on both sides. Isomers of one complex are taken to interconvert freely.", "structures": "The lowest few forms of each molecule and the lowest path's saddles were relaxed in ωB97X-D3(BJ), in def2-TZVP with def2-SVP on C and H. So were that path's intermediates, and the reactants' complex and the deepest one where the potential binds them by over 34 kJ/mol, in one whole spin. That functional also gave the harmonic vibrations (by finite differences), the dipoles, the Mayer bond orders and the Hirshfeld charges, whose free atoms are spherical, spin-restricted Hartree–Fock ones.", "energies": "Single points on those structures in def2-TZVPD, with no counterpoise correction. ωB97M-V is the main method, and each molecule has the spin that is lowest in it. Open shells are unrestricted, and so is a singlet saddle, pair's complex or molecule with a partly filled d shell, where ωB97X-D3(BJ) finds that lower. Those states were tested for stability only in that functional, from which the others start. The d⁰ molecules of Cr, Ru and Os were tested too, unless a doubt says otherwise, but are taken as open shells only where all four functionals prefer that by 8 kJ/mol or more, since exact exchange favours it. Other singlet molecules are restricted and untested. r²SCAN has no exact exchange, and usually puts barriers too low. Spin–orbit coupling is left out, but for the levels of free O, OH and halogen atoms, which are from separate first-order PBE0 runs in our DFT code.", "CCSD(T)": "On restricted Hartree–Fock orbitals with a frozen core, in def2-TZVPP, plus MP2's change on going to def2-QZVPP. It isn't extrapolated to a complete basis. Transition metals' outer s and p shells, and the d shells of Ga to Br and In to I, are correlated in these valence bases with no counterpoise correction, which overbinds their saddles and complexes (by up to 26 kJ/mol, or 39%, in a few tests in MP2).", "thermal_terms": "Ideal gases at 1 bar, of rigid rotors with unscaled harmonic vibrations, each in one conformer. The entropy of modes under about 100 cm⁻¹ is damped by Grimme's formula. All the methods share these terms.", "rates": "Transition-state theory from the free reactants over each saddle, with Eckart's tunnelling. That is in series with their meeting, as hard spheres 5 Å across, and with the products' parting, by detailed balance with such a meeting (or for a single product, with its falling apart at kT/h). They're forward rates, in the limit of high pressure, with any complex in a steady state. An error of 10 kJ/mol changes one eightfold at 300 °C. The shared entropies' error can be tenfold too, and isn't in the spread."}, "known_errors": ["Against measurements on small molecules, ωB97M-V missed three of our five marks. Its reaction enthalpies are off by 7 kJ/mol on average (8%) in 27 cases with no transition metal, which passed, and by 20 (24%) in 14 with one, which missed. Its 16 rates of abstraction are off threefold on average, which passed. Its 12 other rates are off twentyfold, and their changes between like cases by 106%, which missed. The worst are its only two of transition metals: Ti(NMe2)4 with NH3 is ten million times too slow, for no known reason, and Fe(CO)4 with H2, which changes spin, 20,000 times too fast. Its 20 activation energies are off by 7 kJ/mol (42%), which missed. In that order CCSD(T), which lacks that Ti case, is off by 6%, 16%, elevenfold, eightfold and 21%. Four more cases have no calculated rate. Nearly all the rates are of silanes and germanes, and none is of Mo, W, Ru, Rh or Ir, nor of an exchange between centres, a silylation, an addition to an oxo or a transfer of O.", "In 47 random cases with a rate, most of them small, a separate search from other random starts gave one over ten times higher in 1 (2%), by 300,000 times, and over ten times lower in 2.", "DFT refines only the potential's lowest saddle for a stage, unless that fails. "], "molecules": {"Ti(CH3)Cl3": {"spin": "singlet", "reacting_bonds": ["Ti–C 2.01 Å, order 1.20"], "dipole_D": 1.74, "symmetry_number": 3}, "SiF2": {"spin": "singlet", "dipole_D": 1.09, "symmetry_number": 2}, "Ti(SiF2CH3)Cl3": {"spin": "singlet", "reacting_bonds": ["Ti–Si 2.51 Å, order 0.91", "Si–C 1.85 Å, order 1.15"], "dipole_D": 2.02, "symmetry_number": 1}}, "the_parted_bond_in_the_product": "Ti–C 3.68 Å, order 0.03", "reaction_enthalpy_at_298_K_kJ_mol": {"ωB97M-V": -126.6, "PW6B95-D3(BJ)": -134.3, "PBE0-D3(BJ)": -146.6, "r²SCAN-D4": -144.5, "CCSD(T)": -132.9, "range": "20.0 kJ/mol, 15% of their mean size", "signs": "agree"}, "of_which_zero_point_kJ_mol": 10.8, "reaction_entropy_at_298_K_J_mol_K": -162.1, "ωB97M-V_reaction_free_energy_at_1_bar_kJ_mol": {"100 °C": -64.9, "200 °C": -46.9, "300 °C": -28.7, "400 °C": -10.5}, "paths": [{"whole_spin": "singlet", "tries": 192, "path": "The lowest found. A lower one may exist.", "stages": [{"saddle_between": "the reactants' complex and the product, by descents in DFT", "imaginary_mode_cm-1": "94i", "enthalpy_over_the_free_reactants_at_298_K_kJ_mol": {"ωB97M-V": 11.6, "PW6B95-D3(BJ)": 4.4, "PBE0-D3(BJ)": 3.9, "r²SCAN-D4": 5.9, "CCSD(T)": 13.8, "range": "9.9 kJ/mol, of values near zero", "signs": "agree"}, "of_which_zero_point_kJ_mol": 1.5, "entropy_at_298_K_J_mol_K": -146.2, "parting": ["Ti–C 2.04 Å, order 1.16"], "forming": ["Ti–Si 3.35 Å, order 0.15", "Si–C 3.27 Å, order 0.03"], "charge_on_the_first_reactants_atoms_e": 0.0, "structure_Å": "Ti 0.00 0.00 0.00; C 0.13 0.52 -1.96; H -0.73 0.33 -2.62; H 0.99 -0.06 -2.33; H 0.38 1.60 -1.98; Cl -0.55 -2.10 0.12; Cl 2.07 0.21 0.60; Cl -1.15 1.51 1.08; F -3.46 1.46 -1.88; Si -3.05 -0.01 -1.39; F -3.22 -0.83 -2.76"}]}], "rates": {"°C": [100, 200, 300, 400], "log10_rate_constant_cm3_per_molecule_and_s": {"ωB97M-V": [-15.9, -15.5, -15.3, -15.2], "PW6B95-D3(BJ)": [-14.9, -14.8, -14.7, -14.6], "PBE0-D3(BJ)": [-14.8, -14.7, -14.6, -14.6], "r²SCAN-D4": [-15.1, -14.9, -14.8, -14.7], "CCSD(T)": [-16.2, -15.8, -15.5, -15.3], "range": [1.4, 1.1, 0.9, 0.7]}, "ωB97M-V_log10_chance_per_collision": [-6.4, -6.1, -5.9, -5.8], "ωB97M-V_limited_at_300_°C_by": "a saddle", "ωB97M-V_tunnelling_factor_at_the_highest_saddle": [1.0, 1.0, 1.0, 1.0]}, "doubts": ["A single product has to lose its energy in collisions, so at a reactor's low pressure the rate can be far lower, or the product may fall apart in another way."], "run_times": ["search over shapes, conformers and spins, with the learned potential OrbMol-v2, 3 runs (3 to 11 atoms): 10 to 20 s each on 4 vCPUs (AMD EPYC, Intel Xeon).", "ωB97X-D3(BJ) relaxations and vibrations, and single points in four functionals, in PySCF, 2 runs (8 to 11 atoms): 237 to 786 s each on 8 vCPUs (AMD EPYC, Intel Xeon).", "ωB97X-D3(BJ) relaxations and vibrations, and single points in four functionals, in PySCF (3 atoms): 40 s on 4 vCPUs (AMD EPYC).", "search for a reaction's path, with the learned potential OrbMol-v2, 2 runs (11 atoms): 203 to 272 s each on 16 vCPUs (AMD EPYC).", "ωB97X-D3(BJ) saddle search and vibrations, and single points in four functionals, in PySCF (11 atoms): 2,857 s on 8 vCPUs (AMD EPYC).", "CCSD(T) in a triple-zeta basis, and MP2 in that and a quadruple-zeta one, in PySCF, 2 runs (11 atoms): 2,841 to 2,956 s each on 16 vCPUs (AMD EPYC).", "CCSD(T) in a triple-zeta basis, and MP2 in that and a quadruple-zeta one, in PySCF (8 atoms): 796 s on 8 vCPUs (AMD EPYC).", "CCSD(T) in a triple-zeta basis, and MP2 in that and a quadruple-zeta one, in PySCF (3 atoms): 43 s on 4 vCPUs (AMD EPYC)."]}